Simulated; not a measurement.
{"series": "Adsorption of compounds of C on chlorinated rutile TiO₂(110), with 2.6 terminal Cl and 2.6 bridging Cl per nm²", "what_changes": "the ligands", "about": "These values are gathered from the members' own records, and the series may have further members that aren't given here. A pair of members is compared in the methods that have both. The methods disagree on it if two put it in opposite orders, each by more than any stated margin, and it's otherwise too close to tell if one is within that margin. Signs are counted likewise. A percentage is null where the mean size is within the margin. Agreement between methods doesn't show that they're right.", "quantities": [{"quantity": "adsorption energy, in eV", "methods_and_checks": ["Plane-wave PAW DFT, with one adsorbate in a periodic slab's cell. A learned potential proposed the poses, r²SCAN+rVV10 relaxed the best, and the other functionals took its lowest structure, which they relaxed again on metals and left as it was elsewhere, so another form may be lower in them. Each value is for the lowest structure found in which the adsorbate stays whole, counted from the clean slab and the free adsorbate, and is negative for binding. A member that reacted in every start, or in effect in its lowest structure, is missing. Reactions weren't searched for and no barrier was calculated, so a member with no remark on a lower product may be only metastable too. Members can also differ in their cell, as each one's coverage shows, and unlike surfaces in their slab's thickness and in how fully they're ended."], "members": [{"member": "CH4", "note": "0.9 per nm²; H partly bonded to the surface's Ti at 2.51 Å; its class is unchecked against measurements", "r²SCAN+rVV10": -0.32, "rev-vdW-DF2": -0.24, "RPBE-D3": -0.3, "HSE06-D3": -0.34, "ωB97M-V": -0.35}, {"member": "CHF3", "note": "0.9 per nm²; F bonded to the surface's Ti at 2.36 Å; its class is unchecked against measurements", "r²SCAN+rVV10": -0.68, "rev-vdW-DF2": -0.47, "RPBE-D3": -0.29, "HSE06-D3": -0.51, "ωB97M-V": -0.69}, {"member": "CF4", "note": "0.9 per nm²; F bonded to the surface's Ti at 2.51 Å; its class is unchecked against measurements", "r²SCAN+rVV10": -0.49, "rev-vdW-DF2": -0.32, "RPBE-D3": -0.15, "HSE06-D3": -0.33, "ωB97M-V": -0.49}], "agreement": {"margin": 0.05, "all methods": {"on_each_member's_sign": {"agree": 3, "disagree": 0}, "on_each_pair's_order": {"agree": 1, "disagree": 1, "too_close_to_tell": 1}}, "rev-vdW-DF2 against r²SCAN+rVV10": {"on_each_member's_sign": {"agree": 3, "disagree": 0}, "on_each_pair's_order": {"agree": 3, "disagree": 0}, "mean_difference": 0.153, "mean_absolute_difference_as_percent_of_the_mean_size": 30.9, "mean_absolute_difference_in_changes_between_members_as_percent_of_their_mean_size": 36.1}, "RPBE-D3 against r²SCAN+rVV10": {"on_each_member's_sign": {"agree": 3, "disagree": 0}, "on_each_pair's_order": {"agree": 1, "disagree": 1, "too_close_to_tell": 1}, "mean_difference": 0.25, "mean_absolute_difference_as_percent_of_the_mean_size": 50.3, "mean_absolute_difference_in_changes_between_members_as_percent_of_their_mean_size": 102.8}, "HSE06-D3 against r²SCAN+rVV10": {"on_each_member's_sign": {"agree": 3, "disagree": 0}, "on_each_pair's_order": {"agree": 2, "disagree": 0, "too_close_to_tell": 1}, "mean_difference": 0.103, "mean_absolute_difference_as_percent_of_the_mean_size": 23.5, "mean_absolute_difference_in_changes_between_members_as_percent_of_their_mean_size": 52.8}, "ωB97M-V against r²SCAN+rVV10": {"on_each_member's_sign": {"agree": 3, "disagree": 0}, "on_each_pair's_order": {"agree": 3, "disagree": 0}, "mean_difference": -0.0133, "mean_absolute_difference_as_percent_of_the_mean_size": 2.7, "mean_absolute_difference_in_changes_between_members_as_percent_of_their_mean_size": 8.3}}}]}